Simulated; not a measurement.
{"formula": "Ti2V2Pd", "space_group": "I4/mmm", "property": "Bader charges", "method": {"name": "r²SCAN, with Bader's analysis of the density", "program": "our DFT code", "known_error": "In our tests on over 100 crystals, our DFT code's and VASP's mean charges of an element differed by 0.01 e in the median, and by about 0.3 e at most, in perchlorates, where our DFT code's match a calculation with all the electrons."}, "notes": ["A Bader charge is not an oxidation state: in a salt it's usually smaller, and in an alloy it also counts how the atoms share the space.", "Our own script averages the atoms' charges, and gives any maximum of the density on a bond between two like atoms of a non-metal or metalloid to those atoms.", "Electrons between the atoms, as in an electride, count as an atom's unless the density has a maximum there."], "structure": {"cell": {"a": 3.076, "c": 15.589}, "sites": [["Ti", "4e", 0, 0, 0.3936], ["V", "4e", 0, 0, 0.2065], ["Pd", "2a", 0, 0, 0]], "relaxed_in": "r²SCAN", "starting_structure": "a guess, made by putting other elements into another crystal's structure, and relaxing or resizing it with learned potentials"}, "values": {"mean_charges_e": {"Ti": 0.98, "V": -0.25, "Pd": -1.47}, "mean_basin_volumes_Å3": {"Ti": 11.5, "V": 14.7, "Pd": 21.3}}, "ground_state": {"method": "r²SCAN", "program": "our DFT code", "energy_above_hull_meV_per_atom": 0, "magnetic_order": "none"}, "run_times": {"this_property": ["Our DFT code, r²SCAN single point with Bader charges (5 atoms, 1,152 k-points): 16 s on 4 vCPUs (AMD EPYC)."]}}